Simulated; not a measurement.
{"property": "nucleation of a metal on a surface: a small cluster, flat against heaped", "metal": "Pt", "atoms": 5, "substrate": "Ru(0001), with a quarter layer of O in hcp hollows (2×2)", "series": ["Pt clusters on Ru(0001), with a quarter layer of O in hcp hollows (2×2), by the number of atoms", "Clusters of 5 atoms on Ru(0001), with a quarter layer of O in hcp hollows (2×2), by the metal", "Clusters of 5 Pt atoms, by the substrate"], "slab": "The slab was cut from the bulk crystal, with 4 atomic layers. The lowest 2 are held at the bulk's places. Its cell has 68 atoms.", "method": "Plane-wave PAW DFT, with a dipole correction, a 3×3 k-mesh and 0.15 eV of Gaussian smearing, from which the energies are extrapolated to none. r²SCAN+rVV10 (cutoff 570 eV) chose the structures. RPBE (510 eV) and PBEsol (510 eV) relaxed those again wherever they give a value, with no wider search. All are on r²SCAN+rVV10's lattice. In the DFT code each final energy had a search for lower electronic states with collinear spins, which doesn't try every magnetic order. There is no spin–orbit, zero-point or thermal term, and no vibrations were calculated. The free atom is in each method's lowest state, which needn't be the real atom's.", "search": "The learned potentials PET-MAD-S v1.6.0 and PET-OMat-S v1.0.0 (with D3) and a third one relaxed 530 random, grown and altered starts, and any that split or came within 4.3 Å of its periodic image was dropped. r²SCAN+rVV10 at 450 eV on a 2×2 k-mesh shifted off Γ began to relax 26 of their low structures, and went on with 7, of which 5 had the full settings. A potential also chose some of the relaxations' steps, but every structure here ends on DFT's own forces (at most 0.06 eV/Å, or 0.08 in the other relaxed methods).", "definitions": "A cluster is heaped if an atom sits on top of others, or stands over 1.2 Å above one and clearly further from the slab, so an upright one counts. Any other is called flat, and can be tilted, puckered or even three-dimensional. Either may be a saddle. One under which a bond of the slab has parted counts apart, as reacted. Reactions, alloying and defects weren't searched for. But for their difference, the energies are of the lower of flat and heaped, and a positive binding is a gain.", "known_errors": "This method missed our own marks against measurements. In r²SCAN+rVV10, dimers' binding on metals had a median error of 47% (0.09 eV; always guessing the measured median gives 34%), too strong in 6 of 14, with the right sign in 10 of 11 changes over 0.1 eV. Lone atoms' binding, nearly all on metals, had a median error of 26% (0.53 eV; always guessing the measured median gives 15%), too strong in 21 of 26, with the right sign in 48 of 62 changes over 0.1 eV. Whether the flat cluster of six is the lower gave the observed wetting in 50 of 59 pairs, and wrongly said 'wets' in 9 and 'does not wet' in 0, while guessing that metals alone are wetted gets 50. No nitride, silica or passivated face was among these. A search of twice the effort from another seed, on 25 random pairs of this sort, ended over 0.1 eV lower for 8 of 129 structures and as much higher for 1 (by at most 1.2 eV, or 11% of that one's binding against free atoms). It found 6 forms that the first hadn't, and missed 3. With a denser mesh (and a metal one layer thicker) or a wider sheet, the binding per atom of 12 clusters of four against free atoms moved by at most 0.09 eV (2%). Heaped less flat moved by at most 0.11 eV (10% of its mean size), but for one case whose new search missed the lowest heap, by 2.0 eV.", "doubts": ["Some of these results are doubtful; see the notes after them."], "energies_eV": {"heaped less flat, for the whole cluster (positive if flat is lower)": {"r²SCAN+rVV10": 0.6, "RPBE": 0.18, "PBEsol": 0.48}, "binding per atom, against lone adatoms": {"r²SCAN+rVV10": 0.4, "RPBE": 0.23, "PBEsol": 0.45}, "binding of the last atom, against a lone adatom": {"r²SCAN+rVV10": 0.53, "RPBE": 0.12, "PBEsol": 0.69}, "energy per atom over the bulk metal": {"r²SCAN+rVV10": 0.81, "RPBE": 0.68, "PBEsol": 0.83}, "binding per atom, against free atoms": {"r²SCAN+rVV10": 5.3, "RPBE": 4.15, "PBEsol": 5.59}, "binding against two clusters, of 3 and 2 atoms": {"r²SCAN+rVV10": 0.78, "RPBE": 0.51, "PBEsol": 0.77}}, "agreement_on_the_sign": {"heaped less flat, for the whole cluster (positive if flat is lower)": "all 3 methods agree", "binding per atom, against lone adatoms": "all 3 methods agree"}, "reacted_over_the_lowest_intact_in_r²SCAN+rVV10_eV": -0.49, "structures_in_r²SCAN+rVV10": {"surface_cell_ang": [[10.79, 0.0], [-5.39, 9.34]], "flat": {"shape": "planar", "raised_atoms": 0, "distances_between_neighbours_ang": [2.56, 2.57, 2.6, 2.65, 2.69], "each_atom's_nearest_in_the_slab_ang": ["Ru 2.54, Ru 2.58, Ru 2.75, O 2.88", "Ru 2.63, Ru 2.65, Ru 2.72, O 3.01, O 3.02", "Ru 2.60, Ru 2.63, Ru 2.65, O 2.93", "Ru 2.64, Ru 2.68, Ru 2.70, O 3.00", "Ru 2.54, Ru 2.58, Ru 2.82"], "heights_over_the_clean_slab's_highest_atom_but_H_ang": [0.98, 1.03, 0.98, 1.04, 1.02], "largest_move_of_a_slab_atom_but_H_ang": 0.18, "bader_charge_e": -0.96, "atoms'_Hirshfeld_moments_muB": [0.0, 0.0, 0.0, 0.0, 0.0], "moment_of_the_cell_muB": 0.0, "work_function_eV": 4.82, "binding_within_the_cluster_lifted_off_and_frozen_eV": 12.17, "binding_of_that_frozen_cluster_to_the_slab_eV": 14.31, "distance_to_its_periodic_image_ang": 4.6, "atoms_from_its_middle_ang": ["Pt 3.69 0.13 -0.02", "Pt 1.13 -0.01 0.02", "Pt -0.31 -2.28 -0.03", "Pt -1.51 0.03 0.03", "Pt -2.99 2.12 0.01"], "nearest_slab_atoms_ang": ["Ru -4.27 1.53 -2.10", "Ru 3.73 1.55 -2.13", "Ru 2.47 -0.75 -2.12", "Ru -1.65 1.56 -2.12", "Ru -1.57 -3.16 -2.12", "Ru -0.25 -0.78 -2.19", "Ru 1.17 1.53 -2.14", "Ru 1.02 -3.17 -2.14", "Ru -2.97 -0.71 -2.12", "Ru 5.13 -0.77 -2.20", "Ru -2.95 3.88 -2.20", "O 5.09 2.45 -1.00", "O -3.08 -2.39 -1.01", "O -0.17 2.49 -1.04", "O 2.51 -2.49 -1.03"]}, "heaped": {"shape": "three-dimensional", "raised_atoms": 1, "distances_between_neighbours_ang": [2.56, 2.56, 2.57, 2.59, 2.67, 2.68, 2.74], "each_atom's_nearest_in_the_slab_ang": ["Ru 2.58, Ru 2.58, Ru 2.68, O 2.94", "Ru 2.60, Ru 2.63, Ru 2.74", "Ru 2.54, Ru 2.57, Ru 2.74, O 2.92", "Ru 2.59, Ru 2.63, Ru 2.64, O 2.94", "Ru 4.24"], "heights_over_the_clean_slab's_highest_atom_but_H_ang": [0.96, 1.02, 0.99, 0.98, 3.03], "largest_move_of_a_slab_atom_but_H_ang": 0.18, "bader_charge_e": -0.72, "atoms'_Hirshfeld_moments_muB": [0.0, 0.0, 0.0, 0.0, 0.0], "moment_of_the_cell_muB": 0.0, "work_function_eV": 4.84, "binding_within_the_cluster_lifted_off_and_frozen_eV": 13.95, "binding_of_that_frozen_cluster_to_the_slab_eV": 11.93, "distance_to_its_periodic_image_ang": 5.6, "atoms_from_its_middle_ang": ["Pt -0.83 -1.75 -0.44", "Pt 0.58 0.60 -0.38", "Pt 3.14 0.72 -0.41", "Pt -2.09 0.61 -0.42", "Pt -0.80 -0.19 1.64"], "nearest_slab_atoms_ang": ["Ru 3.18 2.18 -2.49", "Ru 1.90 -0.13 -2.49", "Ru -2.14 -2.56 -2.50", "Ru 0.45 -2.57 -2.52", "Ru -2.24 2.16 -2.49", "Ru -3.54 -0.09 -2.49", "Ru 0.59 2.16 -2.50", "Ru -0.83 -0.17 -2.60", "Ru 4.56 -0.16 -2.58", "O 4.63 3.04 -1.38", "O -0.82 3.08 -1.39", "O 1.95 -1.88 -1.41", "O -3.64 -1.78 -1.38"]}, "reacted": {"shape": "planar", "distances_between_neighbours_ang": [2.57, 2.62, 2.64, 2.64, 2.67, 2.74, 2.79], "each_atom's_nearest_in_the_slab_ang": ["Ru 2.68, Ru 2.68, Ru 2.69, O 2.93", "Ru 2.58, Ru 2.63, Ru 2.70", "Ru 2.60, Ru 2.63, Ru 2.70, O 2.80", "Ru 2.56, Ru 2.59, Ru 2.73", "Ru 2.57, Ru 2.65, Ru 2.67"], "heights_over_the_clean_slab's_highest_atom_but_H_ang": [1.04, 0.97, 0.94, 0.99, 0.98], "slab_bonds_parted": {"O–Ru": 2}, "largest_move_of_a_slab_atom_but_H_ang": 2.68, "bader_charge_e": -0.91, "atoms'_Hirshfeld_moments_muB": [0.0, 0.0, 0.0, 0.0, 0.0], "moment_of_the_cell_muB": 0.0, "work_function_eV": 4.98, "distance_to_its_periodic_image_ang": 5.5, "atoms_from_its_middle_ang": ["Pt 0.87 0.49 0.05", "Pt -1.92 0.39 -0.01", "Pt -0.53 -1.77 -0.04", "Pt -0.52 2.74 0.01", "Pt 2.09 -1.84 -0.01"], "nearest_slab_atoms_ang": ["Ru -1.84 2.10 -2.09", "Ru 0.92 -2.59 -2.17", "Ru -3.16 -0.26 -2.18", "Ru 0.85 2.09 -2.10", "Ru -1.91 -2.56 -2.10", "Ru -0.51 -0.20 -2.15", "Ru 3.53 -2.62 -2.09", "Ru 2.20 -0.26 -2.16", "Ru -0.47 4.42 -2.14", "O -1.79 -4.13 -0.88", "O 2.32 2.83 -0.96", "O -3.33 2.94 -0.98", "O 4.94 -1.77 -0.94"]}}, "lone_adatom": {"binding_against_the_free_atom_eV": {"r²SCAN+rVV10": 4.89, "RPBE": 3.92, "PBEsol": 5.14}, "in_r²SCAN+rVV10": {"each_atom's_nearest_in_the_slab_ang": ["Ru 2.56, Ru 2.56, Ru 2.56"], "heights_over_the_clean_slab's_highest_atom_but_H_ang": [0.97], "largest_move_of_a_slab_atom_but_H_ang": 0.06, "bader_charge_e": -0.26, "atoms'_Hirshfeld_moments_muB": [0.0], "moment_of_the_cell_muB": 0.0, "work_function_eV": 4.95}}, "free_atom's_unpaired_electrons": {"r²SCAN+rVV10": 2.0, "RPBE": 2.0, "PBEsol": 2.0}, "bulk_metal_cohesive_energy_eV": {"r²SCAN+rVV10": 6.11, "RPBE": 4.83, "PBEsol": 6.41}, "clean_slab_in_r²SCAN+rVV10": {"work_function_eV": 5.3}, "other_runs": "Those of the lone adatom, the clean slab and the other references are in this pair's record of two atoms, and each smaller cluster's in its own.", "notes_on_the_results": {"doubts": ["With 4 and 5 Pt a learned potential gave a lower structure that came too near its periodic image, such as an endless chain, so a larger cell may hold a lower and longer shape.", "With 2, 4 and 5 Pt a reacted structure lies lower in r²SCAN+rVV10, so the intact ones that the energies use are only metastable.", "The program questioned the state or energy of the free atom in PBEsol (fractionally_occupied_shell).", "The clean slab is magnetic in r²SCAN+rVV10, which may be an artefact, and the energies there include whatever of that magnetism the metal quenches."]}, "run_times": ["relaxations with a learned potential, and not DFT, 5 runs (73 atoms): 1 to 25 s each on one shared H100.", "search for a cluster's structures on the learned potential PET-MAD-S v1.6.0 (73 atoms): 426 s on 8 vCPUs (Intel Xeon).", "search for a cluster's structures on the learned potential PET-OMat-S v1.0.0 (73 atoms): 476 s on 8 vCPUs (Intel Xeon).", "r²SCAN+rVV10 points of a first look at a cluster, in the DFT code, 12 runs (73 atoms): 75 to 374 s each on 8 vCPUs (AMD EPYC, AMD EPYC 9755, Intel Xeon).", "r²SCAN+rVV10 points of a first look at a cluster (first steps chosen on PET-MAD-S v1.6.0, corrected to them), in the DFT code, 7 runs (73 atoms): 101 to 300 s each on 8 vCPUs (AMD EPYC, AMD EPYC 9755, Intel Xeon).", "r²SCAN+rVV10 points of a first look at a cluster (first steps chosen on PET-OMat-S v1.0.0, corrected to them), in the DFT code, 7 runs (73 atoms): 75 to 237 s each on 8 vCPUs (AMD EPYC, AMD EPYC 9755, Intel Xeon).", "r²SCAN+rVV10 points that relax a cluster (first steps chosen on PET-OMat-S v1.0.0, corrected to them), in the DFT code (73 atoms): 472 s on 8 vCPUs (AMD EPYC 9755).", "r²SCAN+rVV10 points that relax a cluster, with the search for lower states (first steps chosen on PET-MAD-S v1.6.0, corrected to them), in the DFT code, 3 runs (73 atoms): 1,975 to 6,685 s each on 16 vCPUs (AMD EPYC, Intel Xeon).", "r²SCAN+rVV10 points that relax a cluster, with the search for lower states (first steps chosen on PET-OMat-S v1.0.0, corrected to them), in the DFT code (73 atoms): 3,932 s on 16 vCPUs (Intel Xeon).", "r²SCAN+rVV10 points that relax a cluster, with the search for lower states, in the DFT code (73 atoms): 6,208 s on 16 vCPUs (Intel Xeon).", "RPBE points that relax a cluster, with the search for lower states (first steps chosen on PET-MAD-S v1.6.0, corrected to them), in the DFT code (73 atoms): 553 s on 16 vCPUs (Intel Xeon).", "PBEsol points that relax a cluster, with the search for lower states (first steps chosen on PET-MAD-S v1.6.0, corrected to them), in the DFT code (73 atoms): 304 s on 16 vCPUs (AMD EPYC).", "r²SCAN+rVV10 single points of a cluster lifted off its slab, with the search for lower states, in the DFT code, 2 runs (5 atoms): 1,125 to 1,906 s each on 8 vCPUs (AMD EPYC 9755).", "RPBE points that relax a cluster, with the search for lower states, in the DFT code (73 atoms): 804 s on 16 vCPUs (Intel Xeon).", "PBEsol points that relax a cluster, with the search for lower states, in the DFT code (73 atoms): 389 s on 16 vCPUs (AMD EPYC)."]}